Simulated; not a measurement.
{"formula": "Y2RhGe3", "space_group": "Pmm2", "property": "orbital make-up of the electronic states", "method": {"name": "r²SCAN, with Löwdin's projections of the states", "program": "our DFT code", "known_error": "In our tests on 61 crystals, our DFT code and VASP agreed within 0.05 eV on a centre and 1 point on a share nine times in ten, but another choice of orbitals often changes a share by 10 to 60% of itself, and typically moves a centre by 0.1 eV, or by 0.3 for an early metal's d and 0.7 for a metal's p."}, "notes": ["Our DFT code projects the states on free atoms' orbitals, made orthogonal by Löwdin's method, and our own script averages over energy, so counts and shares are approximate.", "A shell's centre is the mean energy of the middle 80% of its filled states, over all its element's atoms, and its marks are the means around their 10% and 90% points. Its count includes its share of the bonds, so a formally empty shell has one too.", "Energies are from the Fermi level, and states are counted down to −12 eV, or −17 for Y 4d, Ge 4s and Ge 4p. A shell may have gaps between its marks, so its centre is a mean and needn't be a level. Weight in a distant band can pull a mark far out, and the centre too.", "Densities of states are of both spins, and are converged to about 5%, except beside narrow peaks and in dips. Those at the Fermi level are averaged over about 0.1 eV, so beside a steep edge they take in its tail.", "The rest of the states lies in shells that aren't named, such as most elements' outer s, or in no orbital, as between the atoms. Most metals' empty p shells aren't projected on, so their neighbours' counts and shares take in part of that weight.", "The d shell of Y is wide enough to take in part of the neighbours' states, so its weight in the filled states and at the Fermi level can be too high."], "caution": "The crystal's structure or ground state is in some doubt; see the notes after the results.", "structure": {"cell": {"a": 3.969, "b": 4.329, "c": 7.157}, "sites": [["Y", "1a", 0, 0, 0], ["Y", "1b", 0, 0.5, 0.4861], ["Rh", "1c", 0.5, 0, 0.3149], ["Ge", "1c", 0.5, 0, 0.6494], ["Ge", "1d", 0.5, 0.5, 0.1647], ["Ge", "1d", 0.5, 0.5, 0.8227]], "relaxed_in": "r²SCAN", "starting_structure": "a guess, made by putting other elements into another crystal's structure, and relaxing or resizing it with learned potentials"}, "values": {"filled_shells": {"Y 4d": {"electrons_per_atom": 2.0, "centre_eV": -2.56, "lower_mark_eV": -7.9, "upper_mark_eV": -0.4}, "Rh 4d": {"electrons_per_atom": 8.5, "centre_eV": -2.51, "lower_mark_eV": -4.2, "upper_mark_eV": -0.9}, "Ge 4s": {"electrons_per_atom": 1.3, "centre_eV": -9.09, "lower_mark_eV": -11.5, "upper_mark_eV": -3.8}, "Ge 4p": {"electrons_per_atom": 2.9, "centre_eV": -3.3, "lower_mark_eV": -7.2, "upper_mark_eV": -0.8}}, "states_at_the_fermi_level_per_eV_per_atom": 0.45, "mean_states_per_eV_per_atom_in_ranges_from_the_fermi_level": {"−1.5 to 0 eV": 0.6, "−0.3 to 0 eV": 0.48, "0 to 0.3 eV": 0.33, "0 to 1.5 eV": 0.37}, "shares_at_the_fermi_level_percent": {"Ge 4p": 36, "Y 4d": 36, "Rh 4d": 20, "Ge 4s": 3, "the rest": 5}, "states_at_the_fermi_level_per_eV_per_atom_of_its_element": {"Y 4d": 0.48, "Rh 4d": 0.54, "Ge 4s": 0.028, "Ge 4p": 0.32}}, "ground_state": {"method": "r²SCAN", "program": "our DFT code", "energy_above_hull_meV_per_atom": 80, "magnetic_order": "none"}, "notes_on_the_results": {"notes": ["Within 1.5 eV of the Fermi level the density of states, per eV and atom and averaged over about 0.1 eV, is highest (0.84) at −1.25 eV. Within 1.5 eV of the Fermi level it is lowest (0.28) at +1.25 eV.", "The remaining notes are on the crystal's structure and ground state.", "Another structure of this formula, one built by analogy in space group P6_3/mmc, lies 71 meV per atom below the crystal."]}, "run_times": {"this_property": ["Our DFT code, r²SCAN single point with density of states (6 atoms, 360 k-points, 2,295-point k-mesh for the density of states): 19 s on 16 vCPUs (AMD EPYC)."]}}